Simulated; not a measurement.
{"property": "how strain changes a point defect's energies", "host": "monoclinic ZrO2", "formula": "ZrO2", "defect": "N on a site of O paired with Ta on a site of Zr", "symbol": "N_O–Ta_Zr", "method": "Plane-wave PAW DFT, in a supercell of 144 sites with one k-point away from Γ, Gaussian smearing of 0.01 eV and no symmetry, at 0 K and without vibrations, dispersion or spin–orbit coupling. Each charge starts from its own lowest site, structure and spin, which a search of many sites, rebonded shapes and random moves had found in r²SCAN and HSE06, without strain and with an older build. HSE06 relaxed the atoms to 0.005 eV/Å without strain, and to 0.01 at each strain of the series. DD-r²SCAN and r²SCAN each moved the atoms again, without strain. Each method has its own lattice and elastic constants, and its cutoff's middle is 510 eV in HSE06, 570 eV in DD-r²SCAN and 570 eV in r²SCAN. DD-r²SCAN is a dielectric-dependent global hybrid on r²SCAN, whose 20.6% of exact exchange is the inverse of r²SCAN's optical permittivity. Each relaxed cell was searched for lower electronic states, with an open shell's net spin held. A strained one starts from the unstrained structure and magnetic order, so another form may come lower under strain. Dipoles come from the stress less the perfect supercell's, averaged over the defect's own symmetry. Charged formation energies have Kumagai and Oba's correction, with r²SCAN's static permittivity and its slope in the strain. Their dipoles take the band edge's own slope, in place of the program's estimated offset.", "known_error": "Against measurements, and as a share of their mean size, HSE06 missed the volumes of 12 dopants in Si, Ge, GaAs and diamond by 20% on average, the pressure shifts of 16 levels in Si, Ge, GaAs and InP by 19%, and the traceless dipoles of 6 defects in Si and diamond by 26%, with every clear sign right. Most of those levels' shifts are largely the band's own. No other host was checked, and so no oxide or nitride.", "definitions": "Strain and stress are positive in tension. The conventional cell's a lies along x and its b in the plane of x and y, and tensors are listed as xx, yy, zz, yz, xz and xy. The elastic dipole is minus the formation energy's slope in the strain, with the atoms' chemical potentials fixed. The relaxation volume is that energy's slope in the pressure, where 1 Å³ is 6.24 meV/GPa. It's the crystal's change of volume at a fixed number of sites. An atom's listed neighbours are only its nearest, and may leave out bonds that are over about a tenth longer. A charged defect's values depend on where its electrons go, and have the Fermi level tied to the valence band's top unless they name the conduction band. Where a strain splits either edge, dipoles and slopes take its mean, while the series takes the highest valence state and the lowest conduction one. Under biaxial strain the crystal is a film on the named plane with a free face, and under uniaxial stress a bar along the named direction with free sides, both by linear elasticity. The values hold only for the printed form and its copies under the host's symmetry. Any form on an unlike site or along an unlike bond wasn't strained, though it can lie close in energy and have slopes of the other sign.", "notes": ["At the charge +3: In the search this pair lay above its separated parts at every Fermi level, so it isn't bound, and would last only while they can't move.", "By the search it can also take the charge +5, +6 and +8, at which it wasn't strained.", "All the methods share a supercell and k-point that needn't have the host's symmetry. Where an unpaired electron has nearly equal orbitals to choose from, that can pick one or turn the dipole."], "host_crystal": {"space_group": "P2_1/c", "a_b_c_Å": {"HSE06": [5.15, 5.197, 5.323], "DD-r²SCAN": [5.135, 5.199, 5.305], "r²SCAN": [5.153, 5.225, 5.33]}, "β_in_HSE06_degrees": 99.6, "volume_per_atom_Å3": {"HSE06": 11.71, "DD-r²SCAN": 11.65, "r²SCAN": 11.8}, "bulk_modulus_GPa": {"HSE06": 203, "DD-r²SCAN": 185, "r²SCAN": 176}, "elastic_constants_in_HSE06_GPa": {"C11": 344, "C12": 177, "C13": 107, "C15": 45, "C22": 393, "C23": 170, "C25": -6, "C33": 293, "C35": 1, "C44": 87, "C46": -10, "C55": 92, "C66": 130}, "band_gap_eV": {"HSE06": 5.3, "DD-r²SCAN": 6.02, "r²SCAN": 4.15}, "gap_under_pressure_meV_per_GPa": {"HSE06": -3.6, "DD-r²SCAN": 1.9, "r²SCAN": 0.8}, "dipole_to_add_per_unit_charge_for_the_conduction_band_in_HSE06_eV": [0.1, 3.7, -3.5, 0.0, -2.1, 0.0]}, "states": [{"charge": 3, "net_spin_μB": 1, "structure_in_HSE06": {"point_group_within_0.04_Å": "1", "in_words": "One Ta has 6 O at 1.95 to 2.19 Å and 1 N at 2.18 Å, and lies 0.21 Å from a site of Zr, which in the perfect crystal has 7 neighbours at a mean 2.15 Å. One N has 1 O at 1.36 Å, 1 Zr at 2.18 Å and 1 Ta at 2.18 Å, and lies 0.81 Å from a site of O, which in the perfect crystal has 3 neighbours at a mean 2.08 Å. The host's other largest moves are O by 0.77 Å and O by 0.32 Å. The largest moments, in μB, are 0.66 on N and 0.15 on O.", "nearest_atoms_Å": ["Ta 0.90 -0.59 -0.20", "N -0.88 0.62 0.18", "O -1.07 0.95 1.49", "O -0.38 -1.93 0.42", "O 2.29 -1.62 -1.23", "O 1.49 0.88 1.05", "O 1.89 -1.55 1.31", "O -0.02 -1.05 -1.97", "O 1.78 0.96 -1.47", "Zr -2.30 2.27 0.08", "O -1.74 0.79 4.38"]}, "Bader_charges_and_volumes_in_HSE06": "Ta +3.07 e and 8.9 Å³; N -0.50 e and 11.4 Å³; the perfect host's O -1.36 e and 12.7 Å³; the perfect host's Zr +2.73 e and 9.8 Å³", "elastic_dipole_eV": {"HSE06": [-2.0, -0.2, 4.9, -2.0, 5.6, -2.4], "DD-r²SCAN": [-2.9, -0.6, 2.5, -2.2, 5.8, -2.8], "r²SCAN": [-2.1, -0.1, 2.7, -2.1, 5.3, -2.4]}, "relaxation_volume_Å3": {"HSE06": 0.3, "DD-r²SCAN": -1.3, "r²SCAN": -0.8}, "relaxation_volume_with_the_Fermi_level_at_the_conduction_band_Å3": {"HSE06": -1.4, "DD-r²SCAN": -0.4, "r²SCAN": -0.5}, "slopes_of_the_formation_energy": {"meV_per_%_of_biaxial_strain": {"(0 0 1)": {"HSE06": 92, "DD-r²SCAN": 80, "r²SCAN": 69}}, "meV_per_%_of_strain_under_uniaxial_stress": {"[1 0 0]": {"HSE06": 54, "DD-r²SCAN": 59, "r²SCAN": 52}}}}, {"charge": 0, "net_spin_μB": 0, "structure_in_HSE06": {"point_group_within_0.1_Å": "1", "in_words": "One Ta has 6 O at 1.97 to 2.22 Å and 1 N at 1.98 Å, and lies on a site of Zr, which in the perfect crystal has 7 neighbours at a mean 2.15 Å. One N has 1 Ta at 1.98 Å and 3 Zr at 2.17 to 2.28 Å, and lies on a site of O, which in the perfect crystal has 4 neighbours at a mean 2.21 Å.", "nearest_atoms_Å": ["Ta 0.29 0.68 0.65", "N -0.30 -0.69 -0.65", "O 1.48 2.10 -0.01", "O 1.96 -0.36 0.99", "O -1.20 1.77 1.61", "O 1.04 1.36 2.56", "Zr -1.88 -1.85 0.28", "O -0.75 -0.79 1.94", "O -0.80 1.80 -0.92", "Zr -1.45 0.27 -2.31", "Zr 0.74 -2.29 -1.89"]}, "Bader_charges_and_volumes_in_HSE06": "Ta +3.01 e and 9.2 Å³; N -1.69 e and 13.3 Å³", "elastic_dipole_eV": {"HSE06": [-4.3, -5.1, -2.9, -0.6, -0.3, -0.9], "DD-r²SCAN": [-4.2, -5.6, -2.3, -0.6, -0.5, -1.1], "r²SCAN": [-3.9, -5.5, -2.1, -0.6, -0.5, -1.0]}, "relaxation_volume_Å3": {"HSE06": -2.9, "DD-r²SCAN": -2.6, "r²SCAN": -2.5}, "slopes_of_the_formation_energy": {"meV_per_%_of_biaxial_strain": {"(0 0 1)": {"HSE06": 66, "DD-r²SCAN": 73, "r²SCAN": 71}}, "meV_per_%_of_strain_under_uniaxial_stress": {"[1 0 0]": {"HSE06": 17, "DD-r²SCAN": 13, "r²SCAN": 12}}}}, {"charge": -1, "net_spin_μB": 1, "structure_in_HSE06": {"point_group_within_0.04_Å": "1", "in_words": "One Ta has 6 O at 2.06 to 2.25 Å and 1 N at 2.10 Å, and lies on a site of Zr, which in the perfect crystal has 7 neighbours at a mean 2.15 Å. One N has 1 Ta at 2.10 Å and 3 Zr at 2.12 to 2.19 Å, and lies on a site of O, which in the perfect crystal has 4 neighbours at a mean 2.21 Å. The largest moments, in μB, are 0.58 on Ta.", "nearest_atoms_Å": ["N -0.47 0.73 0.58", "Ta 0.49 -0.73 -0.58", "O 2.23 0.34 -0.34", "O 1.73 -2.25 -1.33", "Zr 0.11 2.22 1.96", "O -0.99 -1.93 0.34", "O 1.31 -1.46 1.23", "O 0.02 0.70 -2.09", "Zr -2.07 -0.32 1.55", "Zr -1.58 1.73 -1.01", "O -0.57 -1.81 -2.24"]}, "Bader_charges_and_volumes_in_HSE06": "Ta +2.70 e and 10.3 Å³; N -1.73 e and 13.1 Å³", "elastic_dipole_eV": {"HSE06": [0.7, -3.0, -2.0, -0.4, -2.0, 2.6], "DD-r²SCAN": [1.9, -3.2, 0.6, -0.4, -2.4, 2.5], "r²SCAN": [1.1, -3.9, -0.5, -0.6, -2.4, 2.6]}, "relaxation_volume_Å3": {"HSE06": -0.5, "DD-r²SCAN": 1.6, "r²SCAN": 0.8}, "relaxation_volume_with_the_Fermi_level_at_the_conduction_band_Å3": {"HSE06": 0.1, "DD-r²SCAN": 1.3, "r²SCAN": 0.6}, "slopes_of_the_formation_energy": {"meV_per_%_of_biaxial_strain": {"(0 0 1)": {"HSE06": -4, "DD-r²SCAN": 10, "r²SCAN": 14}}, "meV_per_%_of_strain_under_uniaxial_stress": {"[1 0 0]": {"HSE06": -32, "DD-r²SCAN": -46, "r²SCAN": -42}}}}], "levels": [{"transition": "(+3/0)", "notes": ["These charges' lowest forms are different centres, on unlike sites, along unlike axes or with their parts exchanged. So this level and its shifts hold only if the defect can move from one to the other."], "above_the_valence_band_eV": {"HSE06": 1.59, "DD-r²SCAN": 1.92, "r²SCAN": 0.81}, "growth_of_its_distance_from_the_valence_band_meV_per_GPa": {"HSE06": -7, "DD-r²SCAN": -3, "r²SCAN": -4}, "growth_of_its_distance_from_the_conduction_band_meV_per_GPa": {"HSE06": 3, "DD-r²SCAN": 5, "r²SCAN": 4}}, {"transition": "(0/-1)", "notes": ["These charges' lowest forms are different centres, on unlike sites, along unlike axes or with their parts exchanged. So this level and its shifts hold only if the defect can move from one to the other.", "In r²SCAN it lies outside the gap."], "above_the_valence_band_eV": {"HSE06": 4.97, "DD-r²SCAN": 5.38, "r²SCAN": 4.19}, "growth_of_its_distance_from_the_valence_band_meV_per_GPa": {"HSE06": 15, "DD-r²SCAN": 26, "r²SCAN": 21}, "growth_of_its_distance_from_the_conduction_band_meV_per_GPa": {"HSE06": -19, "DD-r²SCAN": -24, "r²SCAN": -20}}], "agreement_of_the_methods": "Each of the defect's volumes and slopes has 3 methods. Of the 15 that aren't close to zero, they differ on the sign of 3 (the volume of the charge +3, the volume of the charge -1 and the biaxial slope for the charge -1 on (0 0 1)), and their range is a median 32% of the largest size. They differ on the order of the charges' volumes.", "series_in_HSE06": {"hydrostatic_pressure": {"volume_change_%": [-1.5, 0.0, 1.5], "pressure_GPa": [2.91, 0.0, -3.05], "band_gap_eV": [5.294, 5.296, 5.311], "charge_+3": {"change_in_formation_energy_meV": [0, 0, -26], "the_same_at_the_conduction_band_meV": [-6, 0, 18], "mean_distance_from_Ta_to_its_5_nearest_O_Å": [2.014, 2.017, 2.02], "mean_distance_from_N_to_its_1_nearest_O_Å": [1.363, 1.365, 1.366]}, "charge_0": {"change_in_formation_energy_meV": [-51, 0, 56], "mean_distance_from_Ta_to_its_4_nearest_O_Å": [2.052, 2.054, 2.056], "mean_distance_from_N_to_its_1_nearest_Ta_Å": [1.974, 1.978, 1.982]}, "charge_-1": {"change_in_formation_energy_meV": [8, 0, 21], "mean_distance_from_Ta_to_its_6_nearest_O_Å": [2.118, 2.126, 2.134], "mean_distance_from_N_to_its_1_nearest_Ta_Å": [2.085, 2.102, 2.119]}, "(+3/0)_between_different_centres_above_the_valence_band_eV": [1.571, 1.589, 1.616], "(0/-1)_between_different_centres_above_the_valence_band_eV": [5.032, 4.974, 4.938]}, "biaxial_strain_on_(0 0 1)": {"strain_%": [-2.0, -1.0, 0.0, 1.0, 2.0], "stress_GPa": [-8.19, -4.09, 0.0, 3.97, 7.74], "volume_change_per_unit_strain": 1.05, "band_gap_eV": [5.553, 5.396, 5.296, 5.226, 5.17], "rise_of_the_valence_top_beyond_its_mean_slope_meV": [-42, -12, 0, -10, -36], "charge_+3": {"change_in_formation_energy_meV": [-327, -132, 0, 59, 59], "the_same_at_the_conduction_band_meV": [444, 168, 0, -151, -319], "mean_distance_from_Ta_to_its_5_nearest_O_Å": [2.01, 2.014, 2.017, 2.02, 2.022], "mean_distance_from_N_to_its_1_nearest_O_Å": [1.362, 1.364, 1.365, 1.366, 1.366]}, "charge_0": {"change_in_formation_energy_meV": [-126, -66, 0, 66, 130], "mean_distance_from_Ta_to_its_4_nearest_O_Å": [2.039, 2.047, 2.054, 2.06, 2.065], "mean_distance_from_N_to_its_1_nearest_Ta_Å": [1.96, 1.969, 1.978, 1.987, 1.995]}, "charge_-1": {"change_in_formation_energy_meV": [45, 13, 0, 3, 17], "mean_distance_from_Ta_to_its_6_nearest_O_Å": [2.112, 2.119, 2.126, 2.133, 2.14], "mean_distance_from_N_to_its_1_nearest_Ta_Å": [2.089, 2.094, 2.102, 2.111, 2.12]}, "(+3/0)_between_different_centres_above_the_valence_band_eV": [1.655, 1.611, 1.589, 1.591, 1.612], "(0/-1)_between_different_centres_above_the_valence_band_eV": [5.145, 5.053, 4.974, 4.911, 4.861]}, "uniaxial_stress_along_[1 0 0]": {"strain_%": [-1.0, 0.0, 1.0], "stress_GPa": [-2.3, 0.0, 2.43], "volume_change_per_unit_strain": 0.47, "band_gap_eV": [5.296, 5.296, 5.285], "charge_+3": {"change_in_formation_energy_meV": [-44, 0, 43], "the_same_at_the_conduction_band_meV": [-44, 0, 10], "mean_distance_from_Ta_to_its_5_nearest_O_Å": [2.017, 2.017, 2.018], "mean_distance_from_N_to_its_1_nearest_O_Å": [1.364, 1.365, 1.366]}, "charge_0": {"change_in_formation_energy_meV": [-15, 0, 18], "mean_distance_from_Ta_to_its_4_nearest_O_Å": [2.054, 2.054, 2.055], "mean_distance_from_N_to_its_1_nearest_Ta_Å": [1.977, 1.978, 1.98]}, "charge_-1": {"change_in_formation_energy_meV": [36, 0, -28], "mean_distance_from_Ta_to_its_6_nearest_O_Å": [2.124, 2.126, 2.128], "mean_distance_from_N_to_its_1_nearest_Ta_Å": [2.1, 2.102, 2.102]}, "(+3/0)_between_different_centres_above_the_valence_band_eV": [1.598, 1.589, 1.58], "(0/-1)_between_different_centres_above_the_valence_band_eV": [5.024, 4.974, 4.928]}}, "run_times": ["HSE06 relaxation and search for lower states of the perfect supercell, in the DFT code (144 atoms): 37 s on one H200.", "HSE06 relaxation and search for lower states, in the DFT code, 3 runs (144 atoms): 33 to 42 s each on one H100.", "HSE06 relaxations and searches for lower states under strain of the perfect supercell, in the DFT code, 2 runs (144 atoms): 54 to 107 s each on one H100.", "HSE06 relaxations and searches for lower states under strain of the perfect supercell, in the DFT code (144 atoms): 51 s on one H200.", "HSE06 relaxations and searches for lower states under strain, in the DFT code, 3 runs (144 atoms): 214 to 287 s each on one H100.", "DD-r²SCAN relaxation and search for lower states of the perfect supercell, in the DFT code (144 atoms): 49 s on one H200.", "DD-r²SCAN relaxation and search for lower states, in the DFT code, 3 runs (144 atoms): 44 to 57 s each on one H100.", "r²SCAN relaxation and search for lower states of the perfect supercell, in the DFT code (144 atoms): 147 s on 8 vCPUs (AMD EPYC).", "r²SCAN relaxation and search for lower states, in the DFT code, 3 runs (144 atoms): 255 to 357 s each on 8 vCPUs (AMD EPYC 9755)."]}